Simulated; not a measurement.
{"material": "Pm-3m ZrIr₃(111) on P2₁ Te₂O₅(001)", "family": "metals on semiconductors and insulators", "design": {"substrate": "Te2O5", "film": "ZrIr3", "fit": 1}, "method": "One abrupt interface between two stoichiometric slabs in vacuum, at 0 K, with the film strained to the substrate. Indices are on the axes of each space group's standard setting. Each crystal was relaxed beforehand in r²SCAN+rVV10 in VASP. The learned potential PET-MAD ranked its faces and endings, and with D3 chose the arrangement, and but for magnetic metals and some other magnets set the film's thinning and inner displacements and each slab's far face, which DFT holds as they are. r²SCAN+rVV10 in our DFT code (PAW, 480 eV, dipole correction) relaxed up to 6 Å on each side of the interface, and the same atoms of each slab alone, for up to three pairs of endings. The values are those of the pair with the highest work of separation less the cost of its two cuts, which is the potential's less what the bare slabs gain in DFT. Band edges are those of the unstrained bulk crystals in HSE06, plus any spin–orbit shift from r²SCAN in VASP, lined up by the atoms' potentials in each slab's middle, and followed to the interface along any field there.", "check_against_measurements": {"summary": "The barriers were compared with published measurements on 249 pairs, whatever face was measured and with a pair's two barriers related by its measured gap, and were 0.45 eV off for electrons and 0.53 for holes (root mean square), with the largest misses on wide gaps. Their differences between two substrates under one metal beat predicting none, though for electrons only narrowly without the gaps of over 5 eV, but those between two metals on one substrate didn't: they were 0.44 eV off against 0.38, though 70% of those measured at 0.2 eV or more had the right sign. The works were compared with those of 62 pairs, mostly from liquid drops on ceramics or glass and then raised by 28% (the median by which the solid metals' calculated surface energies exceed their liquids' measured surface tensions), and were 0.76 J/m² too high on average, most of all on nitrides, SiC and diamond, and their differences were worse than predicting none (1.04 against 0.54 J/m²). The dipole is unchecked. Where two metals' barriers were calculated to differ by 0.65 eV or more, the measured difference was typically a third of that, so a ranking of metals is the calculation's, and may not hold in real contacts. The 25 electron barriers that were calculated at 0.6 eV or less, with 1.5 eV or more for holes, were 0.5 eV too low on average. About a fifth of the library was added after this comparison: most of its magnets, ordered alloys and semimetals, every crystal of over 24 atoms, and those with Pr, Nd or a noble gas. Eleven electron barriers with those metals, seven of them Cr's, were then 0.77 eV off, or 0.43 without Cr on BN, which was 2.2 eV too low. Three more were stopped unfinished.", "properties": {"electron barrier": {"bar": "missed, with an error in a change of substrate of 0.63 eV, against a bar of 0.40 and 1.31 for predicting no change", "least_change_taken_as_resolved": "0.65 eV"}, "hole barrier": {"bar": "missed, with an error in a change of substrate of 0.80 eV, against a bar of 0.40 and 1.71 for predicting no change", "least_change_taken_as_resolved": "0.8 eV"}}, "failed": {"a barrier's change between two metals on one substrate": "an error of 0.44 eV, against a bar of 0.40 and 0.38 for predicting no change", "work of separation": "an error in a change of 1.04 J/m², against a bar of 0.45 and 0.54 for predicting no change"}}, "known_limit": "Against measurements of liquid metals on crystals with a gap, this method's works of separation did worse than predicting no change. They are those of ideal, clean faces, and can be many times the measured ones, above all on diamond, SiC and nitrides.", "warnings": ["Nothing tests how far the two crystals would react in time, or whether this interface could be grown. Other faces, endings or oxygen contents can give very different values."], "caution": "Some of these results are doubtful; see the notes after them.", "substrate": {"formula": "Te2O5", "space_group": "P2_1", "lattice_lengths_A": [5.371, 4.681, 7.903], "face": "(001)", "cells_in_the_ending": 1, "outer_planes_before_relaxing": "O, Te at 0.8 Å, O₂ at 2.1 Å, O₂ at 3.0 Å (the cut goes through a plane of O₂, and leaves it partly filled, with O)", "on_the_relaxed_bare_face": "each element's outermost atom lies at a depth of 0.0 Å for O and 0.8 Å for Te", "hse06_gap_eV": 3.33, "r2scan_rvv10_gap_without_spin_orbit_coupling_eV": 2.56, "spin_orbit_coupling_included": true, "bare_ionisation_energy_eV": 8.28, "bare_electron_affinity_eV": 4.95}, "film": {"formula": "ZrIr3", "space_group": "Pm-3m", "lattice_lengths_A": [3.943, 3.943, 3.943], "face": "(111)", "cells_in_the_ending": 1, "outer_planes_before_relaxing": "ZrIr₃, ZrIr₃ at 2.3 Å", "on_the_relaxed_bare_face": "each element's outermost atom lies at a depth of 0.0 Å for Zr and 0.2 Å for Ir", "note": "The lattice lengths are the unstrained crystal's, and the bare levels the strained film's.", "bare_work_function_eV": 4.85}, "fit": "2 cells of ZrIr₃(111) on 2 of Te₂O₅(001), with [10-1] along [100], in 50.3 Å² and 132 atoms; the film is strained by −3.1% and −3.7% in the plane and +1.6% along its normal", "values": {"electron_barrier_eV": 0.62, "hole_barrier_eV": 2.71, "work_of_separation_J_per_m2": 1.99, "shortest_distance_across_A": 2.04, "interface_dipole_eV": -0.72}, "standard_errors": {}, "definitions": {"electron_barrier_eV": "The substrate's conduction edge less the Fermi level.", "hole_barrier_eV": "The Fermi level less the substrate's valence edge.", "work_of_separation_J_per_m2": "The energy to part the interface into two relaxed slabs, with the film still strained.", "shortest_distance_across_A": "The shortest distance between an atom of the substrate and one of the film.", "interface_dipole_eV": "How far joining raises the film's levels against the substrate's, from where a common vacuum level puts them."}, "search": ["the learned potential PET-MAD, with D3's dispersion, relaxed 32 placings, and has a work of separation of 2.21 J/m² for this one", "Te₂O₅ ends, before relaxing and in one cell of its face, in O, Te at 0.8 Å, O₂ at 2.1 Å, O₂ at 3.0 Å (the cut goes through a plane of O₂, and leaves it partly filled, with O)", "ZrIr₃ ends, before relaxing and in one cell of its face, in ZrIr₃, ZrIr₃ at 2.3 Å"], "other_endings": [], "bonding": "shortest distance across 2.04 Å (Zr–O, the film's atom first); contacts within 1.17 times their covalent radii and 0.7 Å of both atoms' shortest: Zr–O 6.0 per nm² at 2.04–2.07 Å, Ir–O 2.0 per nm² at 2.13 Å, Ir–Te 6.0 per nm² at 2.55–2.63 Å", "structure": {"cell_A": [[0.0, 5.371, 0.0], [-9.362, 0.0, 0.0], [0.0, 0.0, 50.4]], "symbols": "O Te O O O O Te Te O O O O Te O O Te O O O O Te Te O O O O Te O O Te O O O O Te Te O O O O Te O O Te O O O O Te Te O O O O Te O O Te O O O O Te Te O O O O Te O O Te O O O O Te Te O O O O Te O Zr Ir Ir Ir Zr Ir Ir Ir Zr Ir Ir Ir Zr Ir Ir Ir Zr Ir Ir Ir Zr Ir Ir Ir Zr Ir Ir Ir Zr Ir Ir Ir Zr Ir Ir Ir Zr Ir Ir Ir Zr Ir Ir Ir Zr Ir Ir Ir", "substrate_atoms": 84, "positions_from_the_learned_potential_A": [[-2.92, 0.84, 7.13], [-4.41, 1.3, 8.01], [-3.73, 2.68, 9.24], [-4.26, 5.3, 9.4], [-1.68, 1.24, 10.21], [-1.61, 3.91, 10.25], [-2.85, 2.62, 10.93], [-0.53, 5.28, 11.07], [-3.95, 3.98, 11.75], [-4.0, 1.3, 11.77], [-1.89, 2.54, 12.59], [-1.36, 5.24, 12.77], [-2.33, 1.25, 13.95], [-0.69, 1.57, 14.78], [-3.03, 2.97, 14.88], [-4.67, 3.29, 15.72], [-3.7, 4.67, 16.9], [-4.24, 2.01, 17.08], [-1.62, 3.3, 17.88], [-1.63, 0.62, 17.92], [-2.85, 4.66, 18.55], [-0.5, 1.94, 18.74], [-3.97, 0.62, 19.37], [-3.96, 3.31, 19.41], [-1.9, 4.59, 20.21], [-1.36, 1.94, 20.39], [-2.33, 3.32, 21.57], [-0.69, 3.63, 22.41], [-3.03, 5.04, 22.51], [-4.67, 5.35, 23.34], [-3.69, 1.42, 24.54], [-4.2, 4.12, 24.75], [-1.61, 0.1, 25.66], [-1.73, 2.87, 25.64], [-2.91, 1.44, 26.24], [-0.52, 4.1, 26.5], [-4.09, 2.74, 27.1], [-4.0, 0.06, 27.12], [-1.89, 1.49, 27.83], [-1.03, 4.08, 28.42], [-2.65, 0.95, 29.62], [-0.62, 1.43, 29.9], [-7.6, 0.84, 7.13], [-9.09, 1.3, 8.01], [-8.41, 2.68, 9.24], [-8.94, 5.3, 9.4], [-6.36, 1.24, 10.21], [-6.29, 3.91, 10.25], [-7.53, 2.62, 10.93], [-5.21, 5.28, 11.07], [-8.63, 3.98, 11.75], [-8.69, 1.3, 11.77], [-6.57, 2.54, 12.59], [-6.04, 5.24, 12.77], [-7.01, 1.25, 13.95], [-5.37, 1.57, 14.78], [-7.71, 2.97, 14.88], [-9.35, 3.29, 15.72], [-8.38, 4.67, 16.9], [-8.92, 2.01, 17.08], [-6.3, 3.3, 17.88], [-6.31, 0.62, 17.92], [-7.53, 4.66, 18.55], [-5.19, 1.94, 18.74], [-8.65, 0.62, 19.37], [-8.64, 3.31, 19.41], [-6.58, 4.59, 20.21], [-6.04, 1.94, 20.39], [-7.01, 3.32, 21.57], [-5.37, 3.63, 22.41], [-7.71, 5.04, 22.51], [-9.35, 5.35, 23.34], [-8.43, 1.46, 24.51], [-8.93, 4.16, 24.8], [-6.3, 0.1, 25.52], [-6.36, 2.82, 25.52], [-7.55, 1.46, 26.15], [-5.2, 4.1, 26.39], [-8.67, 2.74, 27.07], [-8.59, 0.07, 27.13], [-6.6, 1.49, 27.83], [-6.16, 4.05, 28.08], [-6.95, 0.1, 29.12], [-5.25, 0.68, 29.75], [-8.29, 0.9, 43.27], [-5.96, 2.24, 43.25], [-8.29, 3.58, 43.25], [-5.95, 4.92, 43.25], [-6.74, 3.58, 41.0], [-9.08, 2.24, 40.99], [-6.74, 0.9, 40.99], [-9.08, 4.93, 40.99], [-0.51, 3.58, 38.69], [-7.53, 4.93, 38.69], [-0.51, 0.9, 38.69], [-7.53, 2.24, 38.69], [-8.32, 0.89, 36.34], [-5.98, 2.24, 36.39], [-8.31, 3.58, 36.4], [-5.97, 4.93, 36.39], [-6.77, 3.61, 34.1], [-9.12, 2.27, 34.04], [-6.76, 0.91, 34.08], [-9.14, 4.9, 33.99], [-0.65, 3.49, 30.31], [-7.68, 4.83, 31.67], [-0.45, 0.97, 31.9], [-7.59, 2.31, 31.87], [-3.61, 3.58, 43.27], [-1.27, 4.93, 43.25], [-3.61, 0.89, 43.25], [-1.27, 2.23, 43.25], [-2.06, 0.9, 41.0], [-4.4, 4.92, 40.99], [-2.06, 3.58, 40.99], [-4.4, 2.24, 40.99], [-5.19, 0.9, 38.69], [-2.85, 2.24, 38.69], [-5.19, 3.58, 38.69], [-2.85, 4.93, 38.69], [-3.62, 3.58, 36.38], [-1.28, 4.92, 36.39], [-3.63, 0.9, 36.39], [-1.29, 2.24, 36.39], [-2.09, 0.9, 34.1], [-4.42, 4.93, 34.1], [-2.05, 3.58, 34.08], [-4.43, 2.24, 34.11], [-5.21, 0.89, 31.75], [-2.85, 2.32, 31.81], [-5.21, 3.58, 31.9], [-2.72, 4.86, 31.8]], "relaxed_positions_A": [[-2.92, 0.84, 7.13], [-4.41, 1.3, 8.01], [-3.73, 2.68, 9.24], [-4.26, 5.3, 9.4], [-1.68, 1.24, 10.21], [-1.61, 3.91, 10.25], [-2.85, 2.62, 10.93], [-0.53, 5.28, 11.07], [-3.95, 3.98, 11.75], [-4.0, 1.3, 11.77], [-1.89, 2.54, 12.59], [-1.36, 5.24, 12.77], [-2.33, 1.25, 13.95], [-0.69, 1.57, 14.78], [-3.03, 2.97, 14.88], [-4.67, 3.29, 15.72], [-3.7, 4.67, 16.9], [-4.24, 2.01, 17.08], [-1.62, 3.3, 17.88], [-1.63, 0.62, 17.92], [-2.85, 4.66, 18.55], [-0.5, 1.94, 18.74], [-3.97, 0.62, 19.37], [-3.96, 3.31, 19.41], [-1.9, 4.59, 20.21], [-1.36, 1.94, 20.39], [-2.33, 3.32, 21.57], [-0.69, 3.63, 22.41], [-3.03, 5.04, 22.51], [-4.67, 5.35, 23.34], [-3.69, 1.4, 24.52], [-4.23, 4.11, 24.72], [-1.62, 0.06, 25.61], [-1.73, 2.84, 25.6], [-2.9, 1.42, 26.21], [-0.53, 4.08, 26.47], [-4.08, 2.72, 27.05], [-4.01, 0.04, 27.06], [-1.9, 1.45, 27.79], [-1.05, 4.07, 28.34], [-2.61, 0.97, 29.65], [-0.6, 1.43, 29.83], [-7.6, 0.84, 7.13], [-9.09, 1.3, 8.01], [-8.41, 2.68, 9.24], [-8.94, 5.3, 9.4], [-6.36, 1.24, 10.21], [-6.29, 3.91, 10.25], [-7.53, 2.62, 10.93], [-5.21, 5.28, 11.07], [-8.63, 3.98, 11.75], [-8.69, 1.3, 11.77], [-6.57, 2.54, 12.59], [-6.04, 5.24, 12.77], [-7.01, 1.25, 13.95], [-5.37, 1.57, 14.78], [-7.71, 2.97, 14.88], [-9.35, 3.29, 15.72], [-8.38, 4.67, 16.9], [-8.92, 2.01, 17.08], [-6.3, 3.3, 17.88], [-6.31, 0.62, 17.92], [-7.53, 4.66, 18.55], [-5.19, 1.94, 18.74], [-8.65, 0.62, 19.37], [-8.64, 3.31, 19.41], [-6.58, 4.59, 20.21], [-6.04, 1.94, 20.39], [-7.01, 3.32, 21.57], [-5.37, 3.63, 22.41], [-7.71, 5.04, 22.51], [-9.35, 5.35, 23.34], [-8.4, 1.42, 24.49], [-8.96, 4.13, 24.76], [-6.3, 0.07, 25.49], [-6.36, 2.79, 25.5], [-7.55, 1.43, 26.14], [-5.21, 4.08, 26.36], [-8.69, 2.71, 27.0], [-8.61, 0.05, 27.05], [-6.61, 1.43, 27.8], [-6.15, 4.03, 28.03], [-6.94, 0.05, 29.14], [-5.24, 0.62, 29.72], [-8.26, 0.9, 43.26], [-5.92, 2.25, 43.24], [-8.25, 3.59, 43.24], [-5.92, 4.93, 43.24], [-6.71, 3.59, 40.99], [-9.05, 2.25, 40.98], [-6.71, 0.91, 40.98], [-9.05, 4.93, 40.98], [-0.47, 3.59, 38.68], [-7.49, 4.93, 38.68], [-0.47, 0.91, 38.68], [-7.49, 2.25, 38.68], [-8.3, 0.9, 36.33], [-5.95, 2.25, 36.36], [-8.28, 3.59, 36.39], [-5.95, 4.94, 36.37], [-6.74, 3.61, 34.05], [-9.1, 2.28, 34.05], [-6.74, 0.92, 34.06], [-9.11, 4.91, 34.0], [-0.65, 3.46, 30.25], [-7.71, 4.76, 31.57], [-0.41, 0.92, 31.89], [-7.59, 2.29, 31.82], [-3.58, 3.59, 43.26], [-1.24, 4.93, 43.24], [-3.57, 0.9, 43.24], [-1.24, 2.24, 43.24], [-2.03, 0.91, 40.99], [-4.37, 4.93, 40.98], [-2.03, 3.59, 40.98], [-4.37, 2.25, 40.98], [-5.15, 0.91, 38.68], [-2.81, 2.25, 38.68], [-5.15, 3.59, 38.68], [-2.81, 4.93, 38.68], [-3.59, 3.59, 36.36], [-1.26, 4.93, 36.37], [-3.61, 0.91, 36.37], [-1.26, 2.26, 36.37], [-2.08, 0.9, 34.08], [-4.41, 4.94, 34.07], [-2.02, 3.58, 34.05], [-4.4, 2.25, 34.07], [-5.21, 0.91, 31.74], [-2.8, 2.33, 31.8], [-5.18, 3.6, 31.83], [-2.67, 4.84, 31.75]], "largest_force_eV_per_A": 0.078}, "notes_on_the_results": {"warnings": ["Te₂O₅'s bare levels, and so the dipole, are those of its partly filled plane, and may be far from a real surface's. So may the line-up, where the crystals hardly bond.", "The joined cell has rearranged, moving an atom of Zr in ZrIr₃ by 1.5 Å, and another search could end elsewhere.", "The crystals have begun to react or mix, and the values include that. These atoms have lost at least half of their shortest bonds to their own crystal, and are bonded to the other: 1 O of Te₂O₅ (from Te to Zr)."]}, "run_times": ["structure search with the learned potential PET-MAD and D3 (132 atoms): 543 s on 16 vCPUs (AMD EPYC).", "r²SCAN+rVV10 potentials and edges of a bulk crystal in our DFT code (14 atoms): 13 s on 16 vCPUs (AMD EPYC).", "HSE06 band edges of a bulk crystal in our DFT code (14 atoms): 17 s on 16 vCPUs (AMD EPYC).", "r²SCAN+rVV10 relaxation of a slab in our DFT code, 3 runs (48 to 132 atoms): 90 to 522 s each on 16 vCPUs (AMD EPYC).", "r²SCAN+rVV10 single point of a slab in our DFT code, 3 runs (48 to 132 atoms): 66 to 362 s each on 16 vCPUs (AMD EPYC, Intel Xeon)."]}